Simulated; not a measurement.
{"formula": "SrZn2Si2", "space_group": "P2_1/m", "property": "Bader charges", "method": {"name": "r²SCAN, with Bader's analysis of the density", "program": "our DFT code", "known_error": "In our tests on over 100 crystals, our DFT code's and VASP's mean charges of an element differed by 0.01 e in the median, and by about 0.3 e at most, in perchlorates, where our DFT code's match a calculation with all the electrons."}, "notes": ["Sites are numbered by element in the order of the structure's list, and are given only where an element's atoms differ by 0.05 e or more.", "A Bader charge is not an oxidation state: in a salt it's usually smaller, and in an alloy it also counts how the atoms share the space.", "Our own script averages the atoms' charges, and gives any maximum of the density on a bond between two like atoms of a non-metal or metalloid to those atoms.", "Electrons between the atoms, as in an electride, count as an atom's unless the density has a maximum there."], "values": {"mean_charges_e": {"Sr": 1.37, "Zn": 0.02, "Si": -0.7}, "charges_of_unlike_sites_e": {"Zn1": -0.05, "Zn2": 0.09, "Si1": -0.9, "Si2": -0.5}, "mean_basin_volumes_Å3": {"Sr": 18.1, "Zn": 16.1, "Si": 22.5}}, "structure": {"cell": {"a": 4.239, "b": 4.277, "c": 10.514, "beta": 91.2}, "sites": [["Sr", "2e", 0.2382, 0.25, 0.2535], ["Zn", "2e", 0.2913, 0.25, 0.8676], ["Zn", "2e", 0.7469, 0.25, 0.5004], ["Si", "2e", 0.2533, 0.25, 0.6336], ["Si", "2e", 0.7977, 0.25, 1.0002]], "relaxed_in": "r²SCAN", "starting_structure": "a guess, made by putting other elements into another crystal's structure, and relaxing or resizing it with learned potentials"}, "ground_state": {"method": "r²SCAN", "program": "our DFT code", "energy_above_hull_meV_per_atom": 41, "magnetic_order": "none"}, "notes_on_the_results": {"notes": ["The remaining notes are on the crystal's structure and ground state.", "The crystal lies 41 meV per atom above another structure of this formula, one built by analogy with a form of SrZn₂Ge₂, in space group I4/mmm."]}, "run_times": {"this_property": ["Our DFT code, r²SCAN single point with Bader charges (10 atoms, 486 k-points): 8 s on 16 vCPUs (AMD EPYC)."]}}